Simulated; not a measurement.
{"title": "Diffusion of Mo through ordered TiAlN₂, as an interstitial", "series": ["Guests in ordered TiAlN₂, between the sites", "Mo in conducting nitrides, between the sites"], "method": "Plane-wave PAW DFT in our DFT code, in a neutral periodic cell of the ideal crystal, of fixed size, at 0 K, with no zero-point energy or spin–orbit coupling. The learned potential PET-OMat-S 1.0 proposed starting structures, and gives none of the values. r²SCAN relaxed them with quicker settings: a 2×2×2 k-mesh, a smearing of 0.2 eV, coarser grids, larger cores for a host's late metals, and plane waves that fade out around 390 eV. r²SCAN's energies are single points at those structures, on a 6×6×6 mesh (interpolated from a coarser one) with that cutoff at 510 eV and a search for lower electronic and magnetic states, and are extrapolated from a smearing of 0.1 eV to none. PBEsol, RPBE and optB86b-vdW gave single points on the coarse mesh, with spin only where r²SCAN has moments and with those structures stretched to each one's own lattice, and take r²SCAN's correction for the mesh. HSE06 did likewise at r²SCAN's lattice, for r²SCAN's lowest form and highest saddle alone, though a hybrid on so coarse a mesh is unreliable in a conductor.", "search": "The potential found 35 forms and tried 150 paths between them. r²SCAN then made 28 relaxations, screened the saddles that could matter by single points, and made 14 climbing-image elastic bands, from bent starts. No saddle's vibrations were calculated. The search lets the guest push out a host atom that stays near, but adds no other defect to the ideal crystal. This is diffusion through the perfect lattice, while in a real film grain boundaries are often much faster.", "definitions": "The migration barrier is the highest saddle of the lowest path found on which the guest can travel without end, over the defect's lowest form. The highest saddle over the guest's own element is the solution energy plus the barrier. The guest comes from body-centred cubic Mo. A relaxation volume is by how much the defect would swell the crystal at a fixed shape (which the bulk modulus also assumes), and directions are on the conventional cell's three axes.", "known_errors": "Interstitials' barriers in compounds haven't been checked against measurements. In tests, a final mesh 1.6 times as dense moved 9 barriers by 0.01 eV on average (0.4% of their size, and 0.03 eV at most), and 21 vacancies' formation energies by 0.03 eV on average (1.4% of their size, and 0.13 eV at most). Cells of twice the size moved 14 barriers by 0.09 eV on average (3.0% of their size, and 0.39 eV at most), and 12 vacancies' formation energies by 0.07 eV on average (2.3% of their size, and 0.29 eV at most). VASP in our DFT code's place moved 7 barriers by 0.01 eV on average (0.3% of their size, and 0.02 eV at most), and 4 vacancies' formation energies by 0.01 eV on average (0.3% of their size, and 0.02 eV at most). The search can miss a lower path or form. Of 53 routes that a test searched again, twice as hard and with other potentials, 4 ended with a saddle or a resting form over 0.1 eV lower, and 2 with one that much higher, by up to 23% of the barrier. ", "doubts": ["Some of these results are doubtful; see the notes after them."], "host": {"name": "ordered TiAlN₂", "structure": "rock salt with its two metals in the γ-LiFeO₂ order, as a model of the random alloy", "space_group": "I4_1/amd (141)", "r²SCAN lattice constants, Å": [4.155, 4.155, 8.316], "r²SCAN bulk modulus, GPa": 278, "supercell": "128 sites, at least 11.75 Å from their images", "formation energy, eV per atom": {"r²SCAN": -1.56, "PBEsol": -1.51, "RPBE": -1.14, "optB86b-vdW": -1.54}, "r²SCAN mean Bader charges, e": {"Ti": 1.85, "Al": 2.54, "N": -2.19}}, "values": {"migration barrier, eV": {"r²SCAN": 2.0, "PBEsol": 2.17, "RPBE": 1.72, "optB86b-vdW": 2.03, "HSE06": 2.23}, "solution energy, eV": {"r²SCAN": 9.95, "PBEsol": 9.35, "RPBE": 9.06, "optB86b-vdW": 9.28}, "highest saddle over the guest's own element, eV": {"r²SCAN": 11.94, "PBEsol": 11.52, "RPBE": 10.78, "optB86b-vdW": 11.3}, "directions": "That barrier is for travel in all three dimensions.", "agreement": "r²SCAN, PBEsol, RPBE and optB86b-vdW put the migration barrier from 1.72 to 2.17 eV, a spread of 22% of r²SCAN's value."}, "rates": {"about": "Each is log₁₀ of a rate in s⁻¹, as ν exp(−E/kT) with that functional's energy. ν is 4.1 THz, the frequency in a sine-shaped well of the limiting hop's r²SCAN height, length and mass. That leaves out the entropy and the number of equivalent hops, which can add two or more decades, and an error of 0.1 eV is 0.75 decades at 400 °C.", "one interstitial's passages over the highest saddle": {"100 °C": {"r²SCAN": -14.4, "PBEsol": -16.7, "RPBE": -10.6, "optB86b-vdW": -14.8}, "400 °C": {"r²SCAN": -2.4, "PBEsol": -3.6, "RPBE": -0.3, "optB86b-vdW": -2.6}, "800 °C": {"r²SCAN": 3.2, "PBEsol": 2.4, "RPBE": 4.5, "optB86b-vdW": 3.1}}}, "the lowest form, in r²SCAN": {"form": "The guest is on a site of Al, 0.03 Å from its centre. An atom of Al (4.5 Å from the guest) lies off the sites, 1.78 Å from an atom of N.", "guest's nearest atoms' distances, Å": {"N": [2.11, 2.15, 2.19, 2.19, 2.19, 2.2], "Ti": [2.54]}, "guest's Bader charge, e": 1.27, "guest's Bader volume, Å³": 11.4, "guest's moment, μB": 0.0, "relaxation volume, Å³": 23.7, "atoms around the guest (x y z from it, Å)": "N 0.02 -0.01 -2.11; N -0.02 -0.09 2.15; N 0.01 -2.19 -0.09; N -2.19 -0.02 0.15; N 0.01 2.19 -0.19; N 2.19 -0.01 0.17; Ti -0.20 1.80 1.78; Ti -2.02 -0.01 -1.97; Ti 2.05 0.00 -1.97; Al 0.02 -2.04 -2.03; Ti -2.06 2.03 0.01; Ti -2.04 -2.06 0.03; Ti 2.07 2.03 0.01; Ti 2.06 -2.06 0.03; Ti 0.00 -2.10 2.04; Al 0.00 2.12 -2.10; Al 2.11 -0.07 2.14; Al -2.14 -0.04 2.14"}, "the highest saddle, in r²SCAN": {"on a hop in which": "the guest moves 1.67 Å, an atom of Al moves 1.55 Å and an atom of Al moves 1.02 Å", "guest's nearest atoms' distances, Å": {"N": [1.96, 1.96, 2.31, 2.31], "Al": [2.25, 2.25], "Ti": [2.35, 2.36]}, "guest's Bader charge, e": -0.3, "guest's Bader volume, Å³": 15.2, "guest's moment, μB": 0.0, "relaxation volume, Å³": 29.6, "atoms around the guest (x y z from it, Å)": "N -0.45 1.53 -1.14; N -0.45 -1.53 1.14; Al -0.86 -1.53 -1.41; Al -0.86 1.53 1.41; N 1.71 1.06 1.13; N 1.71 -1.06 -1.12; Ti 1.69 1.16 -1.16; Ti 1.69 -1.16 1.16; Ti -2.42 0.97 -0.97; Ti -2.42 -0.97 0.97; N -2.71 -1.16 -1.21; N -2.71 1.16 1.22; Ti -0.48 0.98 -3.03; Ti -0.48 -0.98 3.04; N -0.49 -1.11 -3.16; N -0.49 1.11 3.16; N -0.52 3.28 0.99; N -0.52 -3.28 -0.99"}, "path": {"about": "Energies here are r²SCAN's with the quicker settings, over form A, which is the lowest with the final ones. These hops can be repeated without end, and each round advances the guest by 2.08 Å along [0 0 1] on average.", "forms": {"A": {"energy, eV": 0.0, "form": "The guest is on a site of Al, 0.03 Å from its centre. An atom of Al (4.5 Å from the guest) lies off the sites, 1.78 Å from an atom of N."}, "B": {"energy, eV": 0.73, "form": "The guest is on a site of Al, 0.42 Å from its centre. An atom of Al (2.3 Å from the guest) lies off the sites, 1.8 Å from an atom of N."}, "C": {"energy, eV": 1.54, "form": "The guest lies off the sites, 1.08 Å from the nearest. Empty or shared site: Al (1.1 Å from the guest). An atom of Al (2.2 Å from the guest) lies off the sites, 1.8 Å from an atom of N."}, "D": {"energy, eV": 0.52, "form": "The guest is on a site of Al, 0.04 Å from its centre. An atom of Al (4.6 Å from the guest) lies off the sites, 1.78 Å from an atom of N."}, "E": {"energy, eV": 0.21, "form": "The guest is on a site of Al, 0.0 Å from its centre. An atom of Al (3.5 Å from the guest) lies off the sites, 1.78 Å from an atom of N."}, "F": {"energy, eV": 0.46, "form": "The guest is on a site of Al, 0.04 Å from its centre. An atom of Al (3.6 Å from the guest) lies off the sites, 1.77 Å from an atom of N."}, "G": {"energy, eV": 0.46, "form": "The guest is on a site of Al, 0.03 Å from its centre. An atom of Al (3.6 Å from the guest) lies off the sites, 1.77 Å from an atom of N."}}, "hops": [{"from": "B", "to": "C", "in which": "the guest moves 1.67 Å, an atom of Al moves 1.55 Å and an atom of Al moves 1.02 Å", "top, eV": 1.97}, {"from": "C", "to": "B", "in which": "an atom of Al moves 0.75 Å and the guest moves 0.71 Å", "top, eV": 1.56}, {"from": "B", "to": "D", "in which": "an atom of Al moves 1.39 Å and an atom of Al moves 1.39 Å", "top, eV": 1.23}, {"from": "D", "to": "E", "in which": "an atom of Al moves 1.64 Å and an atom of Al moves 1.58 Å", "top, eV": 1.34}, {"from": "E", "to": "F", "in which": "an atom of Al moves 1.45 Å and an atom of Al moves 1.44 Å", "top, eV": 0.93}, {"from": "F", "to": "G", "in which": "an atom of Al moves 1.72 Å and an atom of Al moves 1.61 Å", "top, eV": 1.35}, {"from": "G", "to": "A", "in which": "an atom of Al moves 2.02 Å", "top, eV": 1.07}, {"from": "A", "to": "E", "in which": "an atom of Al moves 2.03 Å", "top, eV": 1.25}, {"from": "E", "to": "D", "in which": "an atom of Al moves 1.64 Å and an atom of Al moves 1.58 Å", "top, eV": 1.34}, {"from": "D", "to": "B", "in which": "an atom of Al moves 1.39 Å and an atom of Al moves 1.39 Å", "top, eV": 1.23}]}, "notes_on_the_results": {"doubts": ["The search stopped with hops still untried that might give a lower path."]}, "run_times": ["r²SCAN relaxation of the perfect supercell, in our DFT code (128 atoms): 61 s on 16 vCPUs (AMD EPYC).", "r²SCAN single points at the full cutoff, on the fine mesh with a search for lower electronic states, and on the coarse mesh, in our DFT code, 3 runs (128 to 129 atoms): 554 to 2,199 s each on 16 vCPUs (AMD EPYC).", "single points in PBEsol, RPBE, optB86b-vdW, in our DFT code, 2 runs (128 to 129 atoms): 77 to 275 s each on 8 vCPUs (AMD EPYC).", "relaxations of a reference crystal or molecule in each functional, in our DFT code, 10 runs (1 to 8 atoms): 4 to 107 s each on 8 vCPUs (AMD EPYC).", "a search for forms and paths with the learned potential PET-OMat-S 1.0, which only proposes structures (129 atoms): 2,517 s on 8 vCPUs (AMD EPYC).", "a stretch of the search for the lowest path, which is many r²SCAN relaxations and elastic bands, in our DFT code, 6 runs (129 atoms): 1,996 to 3,864 s each on 16 vCPUs (AMD EPYC).", "single points in HSE06, in our DFT code (129 atoms): 37 s on one H200."]}